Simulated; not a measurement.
{"property": "how strain changes a point defect's energies", "host": "4H-SiC", "formula": "SiC", "defect": "Co on a site of Si", "symbol": "Co_Si", "method": "Plane-wave PAW DFT, in a supercell of 400 sites with one k-point at Γ, Gaussian smearing of 0.01 eV and no symmetry, at 0 K and without vibrations, dispersion or spin–orbit coupling. Each charge starts from its own lowest site, structure and spin, which a search of many sites, rebonded shapes and random moves had found in r²SCAN and HSE06, without strain. HSE06 relaxed the atoms to 0.005 eV/Å without strain, and to 0.01 at each strain of the series. DD-r²SCAN, r²SCAN and HSEsol each moved the atoms again, without strain. Each method has its own lattice and elastic constants, and its cutoff's middle is 390 eV in HSE06, 570 eV in DD-r²SCAN, 570 eV in r²SCAN and 570 eV in HSEsol. DD-r²SCAN is a dielectric-dependent global hybrid on r²SCAN, whose 15.1% of exact exchange is the inverse of r²SCAN's optical permittivity. G₀W₀ gives only the slope of the host's gap, on r²SCAN's orbitals and lattice and among 6×6×2 k-points. Each relaxed cell was searched for lower electronic states, with an open shell's net spin held. A strained one starts from the unstrained structure and magnetic order, so another form may come lower under strain. Dipoles come from the stress less the perfect supercell's, averaged over the defect's own symmetry. Charged formation energies have Kumagai and Oba's correction, with r²SCAN's static permittivity and its slope in the strain. Their dipoles take the band edge's own slope, in place of the program's estimated offset.", "known_error": "Against measurements, and as a share of their mean size, HSE06 missed the volumes of 12 dopants in Si, Ge, GaAs and diamond by 20% on average, the pressure shifts of 16 levels in Si, Ge, GaAs and InP by 19%, and the traceless dipoles of 6 defects in Si and diamond by 26%, with every clear sign right. Most of those levels' shifts are largely the band's own. No other host was checked, and so no oxide or nitride.", "definitions": "Strain and stress are positive in tension. The conventional cell's a lies along x and its b in the plane of x and y, and tensors are listed as xx, yy, zz, yz, xz and xy. The elastic dipole is minus the formation energy's slope in the strain, with the atoms' chemical potentials fixed. The relaxation volume is that energy's slope in the pressure, where 1 Å³ is 6.24 meV/GPa. It's the crystal's change of volume at a fixed number of sites. An atom's listed neighbours are only its nearest, and may leave out bonds that are over about a tenth longer. A charged defect's values depend on where its electrons go, and have the Fermi level tied to the valence band's top unless they name the conduction band. Where a strain splits either edge, dipoles and slopes take its mean, while the series takes the highest valence state and the lowest conduction one. Under biaxial strain the crystal is a film on the named plane with a free face, and under uniaxial stress a bar along the named direction with free sides, both by linear elasticity. Slopes are for the printed orientation under each equivalent plane or direction. The series takes at each sign the one that lowers the energy most, as if the defect could turn. Each charge is oriented and turned by itself, so the difference of two charges' printed slopes needn't be a level's. The values hold only for the printed form and its copies under the host's symmetry. Any form on an unlike site or along an unlike bond (basal instead of along c, or the reverse) wasn't strained, though it can lie close in energy and have slopes of the other sign.", "notes": ["At the charge -1: Another spin lay close in the search, so the spin is uncertain.", "By the search it can also take the charge +1, at which it wasn't strained.", "r²SCAN has no value for the charge 0, since its spin was shared out differently."], "host_crystal": {"space_group": "P6_3mc", "a_b_c_Å": {"HSE06": [3.073, 3.073, 10.056], "DD-r²SCAN": [3.069, 3.069, 10.048], "r²SCAN": [3.078, 3.078, 10.077], "HSEsol": [3.062, 3.062, 10.021]}, "volume_per_atom_Å3": {"HSE06": 10.28, "DD-r²SCAN": 10.25, "r²SCAN": 10.33, "HSEsol": 10.17}, "bulk_modulus_GPa": {"HSE06": 233, "DD-r²SCAN": 235, "r²SCAN": 227, "HSEsol": 238}, "elastic_constants_in_HSE06_GPa": {"C11": 528, "C12": 115, "C13": 58, "C33": 577, "C44": 171, "C66": 207}, "band_gap_eV": {"HSE06": 3.15, "DD-r²SCAN": 3.51, "r²SCAN": 2.61, "HSEsol": 3.09}, "gap_under_pressure_meV_per_GPa": {"HSE06": 2.4, "DD-r²SCAN": 3.0, "r²SCAN": 2.3, "HSEsol": 2.3, "G₀W₀": 4.4}, "dipole_to_add_per_unit_charge_for_the_conduction_band_in_HSE06_eV": [-2.6, -2.6, 6.7, 0.0, 0.0, 0.0]}, "states": [{"charge": 0, "net_spin_μB": 1, "structure_in_HSE06": {"point_group_within_0.04_Å": "3m", "in_words": "One Co has 4 C at 1.93 to 1.95 Å, and lies on a site of Si, which in the perfect crystal has 4 neighbours at a mean 1.89 Å. The largest moments, in μB, are 1.39 on Co, -0.12 on C, -0.12 on C and -0.12 on C.", "nearest_atoms_Å": ["Co 0.00 0.00 0.00", "C 1.55 -0.90 -0.70", "C 0.00 1.79 -0.70", "C -1.55 -0.90 -0.70", "C 0.00 0.00 1.95"]}, "Bader_charges_and_volumes_in_HSE06": "Co +0.87 e and 9.9 Å³; the perfect host's C -2.87 e and 16.3 Å³; the perfect host's Si +2.87 e and 4.3 Å³", "elastic_dipole_eV": {"HSE06": [-0.9, -0.9, 8.2, 0.0, 0.0, 0.0], "DD-r²SCAN": [-0.8, -0.8, 8.4, 0.0, 0.0, 0.0], "HSEsol": [-1.9, -1.9, 7.5, 0.0, 0.0, 0.0]}, "relaxation_volume_Å3": {"HSE06": 1.5, "DD-r²SCAN": 1.6, "HSEsol": 0.9}, "slopes_of_the_formation_energy": {"meV_per_%_of_biaxial_strain": {"(0 0 1)": {"HSE06": 34, "DD-r²SCAN": 32, "HSEsol": 53}}, "meV_per_%_of_strain_under_uniaxial_stress": {"[1 0 0], [1 1 0], [0 1 0]": {"HSE06": 13, "DD-r²SCAN": 13, "HSEsol": 21}}}}, {"charge": -1, "net_spin_μB": 4, "structure_in_HSE06": {"point_group_within_0.04_Å": "m", "in_words": "One Co has 4 C at 1.98 to 1.99 Å, and lies on a site of Si, which in the perfect crystal has 4 neighbours at a mean 1.89 Å. The largest moments, in μB, are 2.80 on Co, 0.15 on C, 0.15 on C and 0.15 on C.", "nearest_atoms_Å": ["Co 0.00 0.00 0.00", "C 1.62 -0.94 -0.65", "C -0.01 1.87 -0.67", "C -1.63 -0.92 -0.67", "C 0.01 0.00 1.99"]}, "Bader_charges_and_volumes_in_HSE06": "Co +1.06 e and 10.0 Å³", "elastic_dipole_eV": {"HSE06": [4.6, 3.6, 8.3, -0.4, 0.7, -0.9], "DD-r²SCAN": [4.8, 3.6, 8.5, -0.5, 0.8, -1.0], "r²SCAN": [3.9, 2.9, 7.8, -0.4, 0.7, -0.9], "HSEsol": [4.1, 3.2, 8.0, -0.3, 0.6, -0.8]}, "relaxation_volume_Å3": {"HSE06": 3.8, "DD-r²SCAN": 3.8, "r²SCAN": 3.4, "HSEsol": 3.4}, "relaxation_volume_with_the_Fermi_level_at_the_conduction_band_Å3": {"HSE06": 3.4, "DD-r²SCAN": 3.4, "r²SCAN": 3.1, "HSEsol": 3.1}, "slopes_of_the_formation_energy": {"meV_per_%_of_biaxial_strain": {"(0 0 1)": {"HSE06": -66, "DD-r²SCAN": -69, "r²SCAN": -54, "HSEsol": -56}}, "meV_per_%_of_strain_under_uniaxial_stress": {"[1 0 0], [0 1 0]": {"HSE06": -32, "DD-r²SCAN": -35, "r²SCAN": -28, "HSEsol": -28}, "[1 1 0]": {"HSE06": -14, "DD-r²SCAN": -13, "r²SCAN": -9, "HSEsol": -10}}}}, {"charge": -2, "net_spin_μB": 3, "structure_in_HSE06": {"point_group_within_0.04_Å": "3m", "in_words": "One Co has 4 C at 2.02 to 2.03 Å, and lies on a site of Si, which in the perfect crystal has 4 neighbours at a mean 1.89 Å. The largest moments, in μB, are 2.41 on Co.", "nearest_atoms_Å": ["Co 0.00 0.00 0.00", "C 1.65 -0.95 -0.68", "C 0.00 1.90 -0.68", "C -1.65 -0.95 -0.68", "C 0.00 0.00 2.03"]}, "Bader_charges_and_volumes_in_HSE06": "Co +0.90 e and 10.4 Å³", "elastic_dipole_eV": {"HSE06": [5.1, 5.1, 13.3, 0.0, 0.0, 0.0], "DD-r²SCAN": [5.1, 5.1, 13.6, 0.0, 0.0, 0.0], "r²SCAN": [3.5, 3.5, 12.2, 0.0, 0.0, 0.0], "HSEsol": [4.4, 4.4, 13.0, 0.0, 0.0, 0.0]}, "relaxation_volume_Å3": {"HSE06": 5.4, "DD-r²SCAN": 5.4, "r²SCAN": 4.5, "HSEsol": 4.9}, "relaxation_volume_with_the_Fermi_level_at_the_conduction_band_Å3": {"HSE06": 4.7, "DD-r²SCAN": 4.5, "r²SCAN": 3.8, "HSEsol": 4.2}, "slopes_of_the_formation_energy": {"meV_per_%_of_biaxial_strain": {"(0 0 1)": {"HSE06": -75, "DD-r²SCAN": -78, "r²SCAN": -48, "HSEsol": -61}}, "meV_per_%_of_strain_under_uniaxial_stress": {"[1 0 0], [1 1 0], [0 1 0]": {"HSE06": -30, "DD-r²SCAN": -31, "r²SCAN": -19, "HSEsol": -24}}}}], "levels": [{"transition": "(0/-1)", "above_the_valence_band_eV": {"HSE06": 1.29, "DD-r²SCAN": 1.41, "HSEsol": 1.34}, "growth_of_its_distance_from_the_valence_band_meV_per_GPa": {"HSE06": 14, "DD-r²SCAN": 14, "HSEsol": 16}, "growth_of_its_distance_from_the_conduction_band_meV_per_GPa": {"HSE06": -12, "DD-r²SCAN": -11, "HSEsol": -14}}, {"transition": "(-1/-2)", "above_the_valence_band_eV": {"HSE06": 1.89, "DD-r²SCAN": 2.07, "r²SCAN": 1.66, "HSEsol": 1.93}, "growth_of_its_distance_from_the_valence_band_meV_per_GPa": {"HSE06": 10, "DD-r²SCAN": 10, "r²SCAN": 7, "HSEsol": 9}, "growth_of_its_distance_from_the_conduction_band_meV_per_GPa": {"HSE06": -8, "DD-r²SCAN": -7, "r²SCAN": -4, "HSEsol": -7}}], "agreement_of_the_methods": "Each of the defect's volumes and slopes has 3 to 4 methods. Of the 16 that aren't close to zero, they agree on every sign, and their range is a median 27% of the largest size. They agree on the order of the charges' volumes.", "series_in_HSE06": {"hydrostatic_pressure": {"volume_change_%": [-1.5, 0.0, 1.5], "pressure_GPa": [3.6, 0.0, -3.38], "band_gap_eV": [3.154, 3.146, 3.137], "charge_0": {"change_in_formation_energy_meV": [31, 0, -35], "mean_distance_from_Co_to_its_4_nearest_C_Å": [1.918, 1.933, 1.949]}, "charge_-1": {"change_in_formation_energy_meV": [82, 0, -82], "mean_distance_from_Co_to_its_4_nearest_C_Å": [1.975, 1.986, 1.997]}, "charge_-2": {"change_in_formation_energy_meV": [116, 0, -117], "mean_distance_from_Co_to_its_4_nearest_C_Å": [2.008, 2.02, 2.032]}, "(0/-1)_above_the_valence_band_eV": [1.339, 1.288, 1.241], "(-1/-2)_above_the_valence_band_eV": [1.927, 1.893, 1.858]}, "biaxial_strain_on_(0 0 1)": {"strain_%": [-2.0, -1.0, 0.0, 1.0, 2.0], "stress_GPa": [-13.71, -6.58, 0.0, 6.06, 11.62], "volume_change_per_unit_strain": 1.8, "band_gap_eV": [2.986, 3.073, 3.146, 3.145, 3.042], "rise_of_the_valence_top_beyond_its_mean_slope_meV": [14, 3, 0, 62, 158], "charge_0": {"change_in_formation_energy_meV": [-104, -43, 0, 25, 30], "mean_distance_from_Co_to_its_4_nearest_C_Å": [1.898, 1.915, 1.933, 1.954, 1.977]}, "charge_-1": {"change_in_formation_energy_meV": [98, 58, 0, -131, -302], "mean_distance_from_Co_to_its_4_nearest_C_Å": [1.959, 1.972, 1.986, 2.0, 2.014]}, "charge_-2": {"change_in_formation_energy_meV": [102, 63, 0, -203, -480], "mean_distance_from_Co_to_its_4_nearest_C_Å": [1.99, 2.005, 2.02, 2.035, 2.05]}, "(0/-1)_above_the_valence_band_eV": [1.49, 1.389, 1.288, 1.132, 0.956], "(-1/-2)_above_the_valence_band_eV": [1.897, 1.899, 1.893, 1.821, 1.715]}, "uniaxial_stress_along_[1 0 0]_unless_another_is_named": {"strain_%": [-1.0, 0.0, 1.0], "stress_GPa": [-5.12, 0.0, 4.87], "volume_change_per_unit_strain": 0.71, "band_gap_eV": [3.04, 3.146, 3.068], "rise_of_the_valence_top_beyond_its_mean_slope_meV": [55, 0, 50], "charge_0": {"change_in_formation_energy_meV": [-20, 0, 8], "mean_distance_from_Co_to_its_4_nearest_C_Å": [1.925, 1.933, 1.942]}, "charge_-1": {"direction": ["[1 1 0]", null, "[1 0 0]"], "change_in_formation_energy_meV": [-45, 0, -85], "mean_distance_from_Co_to_its_4_nearest_C_Å": [1.981, 1.986, 1.992]}, "charge_-2": {"change_in_formation_energy_meV": [-83, 0, -132], "mean_distance_from_Co_to_its_4_nearest_C_Å": [2.014, 2.02, 2.026]}, "(0/-1)_above_the_valence_band_eV": [1.263, 1.288, 1.195], "(-1/-2)_above_the_valence_band_eV": [1.855, 1.893, 1.847]}}, "run_times": ["HSE06 relaxation and search for lower states of the perfect supercell, in the DFT code (400 atoms): 36 s on one H200.", "HSE06 relaxation and search for lower states, in the DFT code, 3 runs (400 atoms): 45 to 82 s each on one H200.", "HSE06 relaxations and searches for lower states under strain of the perfect supercell, in the DFT code, 3 runs (400 atoms): 63 to 113 s each on one H200.", "HSE06 relaxations and searches for lower states under strain, in the DFT code, 3 runs (400 atoms): 267 to 486 s each on one H200.", "HSE06 relaxations and searches for lower states under strain of the perfect supercell, in the DFT code (400 atoms): 61 s on one H100.", "DD-r²SCAN relaxation and search for lower states of the perfect supercell, in the DFT code (400 atoms): 55 s on one H200.", "DD-r²SCAN relaxation and search for lower states, in the DFT code, 3 runs (400 atoms): 65 to 92 s each on one H200.", "r²SCAN relaxation and search for lower states of the perfect supercell, in the DFT code (400 atoms): 135 s on 16 vCPUs (AMD EPYC).", "r²SCAN relaxation and search for lower states, in the DFT code, 3 runs (400 atoms): 237 to 826 s each on 16 vCPUs (AMD EPYC, Intel Xeon).", "HSEsol relaxation and search for lower states of the perfect supercell, in the DFT code (400 atoms): 53 s on one H100.", "HSEsol relaxation and search for lower states, in the DFT code, 3 runs (400 atoms): 78 to 104 s each on one H200."]}